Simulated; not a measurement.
{"formula": "NbNi12Si3", "space_group": "P4/mmm", "property": "orbital make-up of the electronic states", "method": {"name": "r²SCAN, with Löwdin's projections of the states", "program": "our DFT code", "known_error": "In our tests on 61 crystals, our DFT code and VASP agreed within 0.05 eV on a centre and 1 point on a share nine times in ten, but another choice of orbitals often changes a share by 10 to 60% of itself, and typically moves a centre by 0.1 eV, or by 0.3 for an early metal's d and 0.7 for a metal's p."}, "notes": ["Our DFT code projects the states on free atoms' orbitals, made orthogonal by Löwdin's method, and our own script averages over energy, so counts and shares are approximate.", "A shell's centre is the mean energy of the middle 80% of its filled states, over all its element's atoms, and its marks are the means around their 10% and 90% points. Its count includes its share of the bonds, so a formally empty shell has one too.", "Energies are from the Fermi level, and states are counted down to −12 eV, or −17 for Nb 4d and Si 3p. A shell may have gaps between its marks, so its centre is a mean and needn't be a level. Weight in a distant band can pull a mark far out, and the centre too.", "Densities of states are of both spins, and are converged to about 5%, except beside narrow peaks and in dips. Those at the Fermi level are averaged over about 0.1 eV, so beside a steep edge they take in its tail.", "The rest of the states lies in shells that aren't named, such as most elements' outer s, or in no orbital, as between the atoms. Most metals' empty p shells aren't projected on, so their neighbours' counts and shares take in part of that weight."], "structure": {"cell": {"a": 3.523, "c": 13.948}, "sites": [["Nb", "1a", 0, 0, 0], ["Ni", "1c", 0.5, 0.5, 0], ["Ni", "1d", 0.5, 0.5, 0.5], ["Ni", "2h", 0.5, 0.5, 0.2551], ["Ni", "4i", 0, 0.5, 0.1329], ["Ni", "4i", 0, 0.5, 0.3775], ["Si", "1b", 0, 0, 0.5], ["Si", "2g", 0, 0, 0.2583]], "relaxed_in": "r²SCAN", "starting_structure": "a guess, made by putting other elements into a known structure and scaling its cell"}, "values": {"filled_shells": {"Nb 4d": {"electrons_per_atom": 4.4, "centre_eV": -3.98, "lower_mark_eV": -5.8, "upper_mark_eV": -1.7}, "Ni 3d": {"electrons_per_atom": 8.9, "centre_eV": -2.42, "lower_mark_eV": -4.5, "upper_mark_eV": -0.9}, "Si 3p": {"electrons_per_atom": 3.0, "centre_eV": -5.25, "lower_mark_eV": -7.7, "upper_mark_eV": -2.3}}, "states_at_the_fermi_level_per_eV_per_atom": 0.22, "mean_states_per_eV_per_atom_in_ranges_from_the_fermi_level": {"−1.5 to 0 eV": 1.27, "−0.3 to 0 eV": 0.31, "0 to 0.3 eV": 0.4, "0 to 1.5 eV": 0.6}, "shares_at_the_fermi_level_percent": {"Ni 3d": 75, "Si 3p": 16, "Nb 4d": 4, "the rest": 5}, "states_at_the_fermi_level_per_eV_per_atom_of_its_element": {"Nb 4d": 0.14, "Ni 3d": 0.22, "Si 3p": 0.18}}, "ground_state": {"method": "r²SCAN", "program": "our DFT code", "energy_above_hull_meV_per_atom": 15, "magnetic_order": "none"}, "notes_on_the_results": {"notes": ["Within 1.5 eV of the Fermi level the density of states, per eV and atom and averaged over about 0.1 eV, is highest (2.82) at the lower end of that range. Within 1.5 eV of the Fermi level it is lowest (0.21) at −0.05 eV."]}, "run_times": {"this_property": ["Our DFT code, r²SCAN single point with density of states (16 atoms, 300 k-points, 1,805-point k-mesh for the density of states): 52 s on 16 vCPUs (Intel Xeon)."]}}